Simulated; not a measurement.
{"title": "Br dissolved in WC, between its sites and at its vacancies", "series": ["Br in conducting carbides, at vacancies", "Br in conducting carbides, between the sites", "Light impurities in WC, at C vacancies", "Light impurities in WC, at W vacancies", "Light impurities in WC, between the sites"], "method": "Plane-wave PAW DFT in VASP 6.6.1, in a neutral periodic cell of the ideal crystal, of fixed size, with no spin–orbit coupling. The supercells have no spin, though PBEsol tested the guest's main structures for a moment. The learned potentials PET-OMat-S 1.0 and PET-MAD-S 1.6 proposed structures and shaped the optimiser's steps, and give none of the values. r²SCAN relaxed them with quicker settings: a coarse 2×2×2 k-mesh, a smearing of 0.2 eV, a cutoff of 400 eV, and softer PAW datasets, some with fewer semicore shells. Those also gave the guest's force constants, by central differences with the host held still. Its final energies are single points at 500 eV, with the recommended or harder datasets, on a 5×5×5 mesh in the coarse mesh's density (Harris's energy), extrapolated from a smearing of 0.1 eV to none. For those each structure was given any symmetry that it had within 0.1 Å, and stretched to those datasets' lattice, which was relaxed at 800 eV. r²SCAN+rVV10, PBEsol and RPBE gave single points at those structures on the coarse mesh, stretched to each one's own lattice (for r²SCAN+rVV10 only to first order, by the pressure), and take r²SCAN's correction for the mesh and its force constants. Each relaxed its own gases and elements.", "search": "Each potential relaxed the guest from starts all over the crystal and within 2.8 Å of each vacancy, and shook the lowest forms. Forms with a neighbour of another element in the vacancy, and the guest at that neighbour's site, were also sought. r²SCAN screened the unlike low ones by single points, and relaxed the likeliest. A lower form can be missed, and the guest meets no other defect or guest. Twenty random cases were searched again, harder and from another seed but with the same potentials. They gave no lower interstitial, and one trap that was 0.04 eV lower. ", "definitions": "A solution energy is that of putting one guest atom in the crystal, in the lowest form found, and is positive where that costs energy. It's static unless it has the zero-point energies, of the guest and the gas alone. At a vacancy the guest may take the empty site or lie beside it, and the removed atom joins its own pure element (diamond; body-centred cubic W), so those energies are lower in a crystal that is poor in that element, and the sites are not for one equilibrium. A binding energy is that gained when an interstitial guest meets a vacancy that is already there. A solubility is the guests per host atom in equilibrium with 1 bar of each named gas, for an ideal gas and guests that don't meet. Above about −2 it only says how far the guest's activity must fall for the solution to be dilute, and any compound that the guest forms with the host would cap it. Values at a temperature count the guest's own harmonic vibrations and its equivalent places, but not the host's vibrations, expansion, melting or changes of phase, which can be worth a decade or two. A relaxation volume is the defect's swelling of the crystal at a fixed shape: the rise in the cell's pressure times its volume, over the bulk modulus for an even scaling of the perfect crystal. A free crystal's can differ much where the crystal is anisotropic or its atoms shift under pressure, and a small one even in sign. The strain energy is roughly what the even swelling would release, and hasn't been taken off.", "known_errors": "We found no sound measurement for this sort of guest and host, so these values are unchecked. In tests, a still finer mesh moved solution and binding energies by up to 0.07 eV (6%) in eight cases, harder datasets at 600 eV by up to 0.04 eV (1%) in six, and a self-consistent density moved five solution energies by up to 0.03 eV (1%). Seventeen metals' vacancies were within 3% of a second program's. The fine mesh's own correction can be 0.6 eV (20 to 60%), so the other methods, which borrow it, aren't wholly independent. The cell's size wasn't tested. Relaxation volumes come from the coarse mesh, and were up to 12% off for five interstitials, and probably about 20% for copper's vacancy, though one doubtful test gave 50%.", "doubts": ["Some of these results are doubtful; see the notes after them."], "host": {"name": "WC", "structure": "WC type", "space_group": "P-6m2 (187)", "r²SCAN lattice constants, Å": [2.917, 2.917, 2.839], "r²SCAN bulk modulus, under a uniform stretch with no relaxation, GPa": 405, "supercell": "128 sites, about 11 Å or more from their images", "formation energy, eV per atom": {"r²SCAN": -0.21, "r²SCAN+rVV10": -0.21, "PBEsol": -0.23, "RPBE": -0.19}, "r²SCAN mean Bader charges, e": {"W": 1.43, "C": -1.43}}, "forms": {"as an interstitial": {"solution energy, eV": {"from Br₂ gas": {"static": {"r²SCAN": 10.84, "r²SCAN+rVV10": 10.68, "PBEsol": 10.3, "RPBE": 10.89}, "with zero-point energies": {"r²SCAN": 10.89, "r²SCAN+rVV10": 10.73, "PBEsol": 10.35, "RPBE": 10.94}}, "from HBr, leaving H₂": {"static": {"r²SCAN": 11.38, "r²SCAN+rVV10": 11.21, "PBEsol": 10.83, "RPBE": 11.37}, "with zero-point energies": {"r²SCAN": 11.41, "r²SCAN+rVV10": 11.24, "PBEsol": 10.86, "RPBE": 11.4}}}, "agreement": "r²SCAN, r²SCAN+rVV10, PBEsol and RPBE put the static solution energy from Br₂ gas from 10.30 to 10.89 eV, a spread of 5% of r²SCAN's value.", "log₁₀ of the solubility in this form": {"under Br₂": {"100 °C": {"r²SCAN": -151.9, "r²SCAN+rVV10": -149.7, "PBEsol": -144.5, "RPBE": -152.6}, "400 °C": {"r²SCAN": -86.4, "r²SCAN+rVV10": -85.1, "PBEsol": -82.3, "RPBE": -86.7}, "800 °C": {"r²SCAN": -55.9, "r²SCAN+rVV10": -55.1, "PBEsol": -53.4, "RPBE": -56.1}}, "under HBr and H₂": {"100 °C": {"r²SCAN": -159.6, "r²SCAN+rVV10": -157.3, "PBEsol": -152.1, "RPBE": -159.4}, "400 °C": {"r²SCAN": -90.8, "r²SCAN+rVV10": -89.6, "PBEsol": -86.7, "RPBE": -90.7}, "800 °C": {"r²SCAN": -58.8, "r²SCAN+rVV10": -58.0, "PBEsol": -56.3, "RPBE": -58.8}}}, "r²SCAN's lowest form": {"form": "The guest is on a site of C, 0.07 Å from its centre. Site with no atom of its own within 0.7 Å: C (2.8 Å from the guest). An atom of C (2.8 Å from the guest) lies off the sites, or shares one. An atom of C (2.8 Å from the guest) lies off the sites, or shares one.", "guest's nearest atoms' distances, Å": {"W": [2.38, 2.38, 2.4, 2.4, 2.4, 2.4], "C": [2.82, 2.82, 2.9, 2.93, 2.93, 2.97, 2.97, 2.98, 2.98]}, "guest's Bader charge, e": -0.64, "guest's Bader volume, Å³": 13.9, "quanta of the guest's vibrations, meV": [37, 39, 40], "relaxation volume, Å³": 20.4, "strain energy of the fixed cell, eV": 0.39, "atoms around the guest (x y z from it, Å)": "W -1.57 0.86 -1.56; W 1.57 0.86 -1.56; W -1.72 0.91 1.40; W 1.72 0.91 1.40; W 0.00 -1.93 1.43; W 0.00 -1.83 -1.56; C -0.65 -0.22 2.74; C 0.65 -0.22 2.74; C 0.00 -0.04 -2.90; C -1.49 2.52 -0.08; C 1.49 2.52 -0.08; C -2.97 -0.03 -0.08; C 2.97 -0.03 -0.08; C -1.46 -2.59 -0.06; C 1.46 -2.59 -0.06"}, "other low forms": [{"static energy over that form, eV": {"r²SCAN": 0.13, "r²SCAN+rVV10": 0.13, "PBEsol": 0.18, "RPBE": 0.13}, "in r²SCAN": {"form": "The guest is on a site of C, 0.07 Å from its centre. Site with no atom of its own within 0.7 Å: C (2.8 Å from the guest). An atom of C (2.8 Å from the guest) lies off the sites, or shares one. An atom of C (2.9 Å from the guest) lies off the sites, or shares one.", "guest's nearest atoms' distances, Å": {"W": [2.38, 2.39, 2.39, 2.39, 2.39, 2.39], "C": [2.83, 2.87, 2.9, 2.95, 2.95, 2.95, 2.95, 2.98, 2.98]}, "guest's Bader charge, e": -0.65, "guest's Bader volume, Å³": 13.9, "quanta of the guest's vibrations, meV": [38, 39, 41], "relaxation volume, Å³": 21.0, "strain energy of the fixed cell, eV": 0.42, "atoms around the guest (x y z from it, Å)": "W 0.00 -1.79 -1.57; W -1.63 1.03 1.41; W 1.63 1.03 1.41; W -1.55 0.92 -1.56; W 1.55 0.92 -1.56; W 0.00 -1.95 1.38; C 0.00 0.77 2.73; C 0.00 -0.53 2.82; C 0.00 0.02 -2.90; C 2.94 0.04 -0.07; C -2.94 0.04 -0.07; C 1.48 -2.56 -0.08; C -1.48 -2.56 -0.08; C -1.49 2.58 -0.08; C 1.49 2.58 -0.08"}}]}, "at the C vacancy": {"lone vacancy's formation energy, eV": {"r²SCAN": 2.55, "r²SCAN+rVV10": 2.63, "PBEsol": 2.61, "RPBE": 2.36}, "solution energy, with the making of the vacancy, eV": {"from Br₂ gas": {"static": {"r²SCAN": 5.82, "r²SCAN+rVV10": 5.63, "PBEsol": 5.43, "RPBE": 6.2}, "with zero-point energies": {"r²SCAN": 5.88, "r²SCAN+rVV10": 5.68, "PBEsol": 5.48, "RPBE": 6.25}}, "from HBr, leaving H₂": {"static": {"r²SCAN": 6.37, "r²SCAN+rVV10": 6.16, "PBEsol": 5.96, "RPBE": 6.68}, "with zero-point energies": {"r²SCAN": 6.4, "r²SCAN+rVV10": 6.19, "PBEsol": 5.99, "RPBE": 6.71}}}, "binding energy, eV": {"static": {"r²SCAN": 7.57, "r²SCAN+rVV10": 7.68, "PBEsol": 7.48, "RPBE": 7.06}, "with zero-point energies": {"r²SCAN": 7.56, "r²SCAN+rVV10": 7.68, "PBEsol": 7.48, "RPBE": 7.05}}, "agreement": "r²SCAN, r²SCAN+rVV10, PBEsol and RPBE put the static binding energy from 7.06 to 7.68 eV, a spread of 8% of r²SCAN's value.", "log₁₀ of the vacancies per host atom that would trap half of the guests": {"100 °C": {"r²SCAN": -101.7, "r²SCAN+rVV10": -103.2, "PBEsol": -100.5, "RPBE": -94.7}, "400 °C": {"r²SCAN": -56.1, "r²SCAN+rVV10": -56.9, "PBEsol": -55.5, "RPBE": -52.2}, "800 °C": {"r²SCAN": -34.9, "r²SCAN+rVV10": -35.4, "PBEsol": -34.5, "RPBE": -32.5}}, "in r²SCAN": {"form": "The guest is on a site of C, 0.0 Å from its centre.", "guest's nearest atoms' distances, Å": {"W": [2.36, 2.36, 2.36, 2.36, 2.36, 2.36], "C": [2.85, 2.85, 2.94, 2.94, 2.94, 2.94, 2.94, 2.94]}, "guest's Bader charge, e": -0.67, "guest's Bader volume, Å³": 13.5, "quanta of the guest's vibrations, meV": [40, 40, 43], "relaxation volume, Å³": 11.9, "strain energy of the fixed cell, eV": 0.13, "atoms around the guest (x y z from it, Å)": "W 0.00 -1.81 -1.51; W 0.00 -1.81 1.51; W -1.57 0.91 -1.51; W -1.57 0.91 1.51; W 1.57 0.91 -1.51; W 1.57 0.91 1.51; C 0.00 0.00 2.85; C 0.00 0.00 -2.85; C 2.94 0.02 0.00; C -2.94 0.02 0.00; C -1.49 2.53 0.00; C 1.49 2.53 0.00; C 1.45 -2.55 0.00; C -1.45 -2.55 0.00"}}, "at the W vacancy": {"lone vacancy's formation energy, eV": {"r²SCAN": 6.42, "r²SCAN+rVV10": 6.64, "PBEsol": 6.71, "RPBE": 6.02}, "solution energy, with the making of the vacancy, eV": {"from Br₂ gas": {"static": {"r²SCAN": 9.53, "r²SCAN+rVV10": 9.37, "PBEsol": 8.83, "RPBE": 9.33}, "with zero-point energies": {"r²SCAN": 9.55, "r²SCAN+rVV10": 9.38, "PBEsol": 8.85, "RPBE": 9.34}}, "from HBr, leaving H₂": {"static": {"r²SCAN": 10.07, "r²SCAN+rVV10": 9.9, "PBEsol": 9.36, "RPBE": 9.8}, "with zero-point energies": {"r²SCAN": 10.07, "r²SCAN+rVV10": 9.9, "PBEsol": 9.36, "RPBE": 9.8}}}, "binding energy, eV": {"static": {"r²SCAN": 7.73, "r²SCAN+rVV10": 7.95, "PBEsol": 8.18, "RPBE": 7.59}, "with zero-point energies": {"r²SCAN": 7.77, "r²SCAN+rVV10": 7.99, "PBEsol": 8.21, "RPBE": 7.62}}, "agreement": "r²SCAN, r²SCAN+rVV10, PBEsol and RPBE put the static binding energy from 7.59 to 8.18 eV, a spread of 8% of r²SCAN's value.", "log₁₀ of the vacancies per host atom that would trap half of the guests": {"100 °C": {"r²SCAN": -105.6, "r²SCAN+rVV10": -108.5, "PBEsol": -111.6, "RPBE": -103.6}, "400 °C": {"r²SCAN": -58.9, "r²SCAN+rVV10": -60.6, "PBEsol": -62.3, "RPBE": -57.8}, "800 °C": {"r²SCAN": -37.3, "r²SCAN+rVV10": -38.3, "PBEsol": -39.4, "RPBE": -36.6}}, "in r²SCAN": {"form": "The guest is on a site of W, 0.37 Å from its centre.", "guest's nearest atoms' distances, Å": {"C": [2.11, 2.11, 2.52, 2.52, 2.52, 2.52], "W": [2.65, 2.65]}, "guest's Bader charge, e": 0.14, "guest's Bader volume, Å³": 14.1, "quanta of the guest's vibrations, meV": [14, 18, 22], "relaxation volume, Å³": 5.1, "strain energy of the fixed cell, eV": 0.02, "atoms around the guest (x y z from it, Å)": "C -1.25 -0.72 1.54; C -1.25 -0.72 -1.54; C 0.32 2.00 1.51; C 0.32 2.00 -1.51; C 1.89 -0.72 1.51; C 1.89 -0.72 -1.51; W -2.65 0.17 0.00; W -1.17 -2.38 0.00; W 0.33 0.19 2.82; W 0.33 0.19 -2.82; W -1.14 2.73 0.00; W 1.80 -2.35 0.00; W 3.24 0.16 0.00; W 1.76 2.73 0.00"}}}, "notes_on_the_results": {"doubts": ["The fixed cell holds 0.39 eV of strain with the lowest interstitial, and in a larger one its energy would probably be lower by half of that or more."]}, "run_times": ["a perfect crystal, relaxed in r²SCAN in VASP, 4 runs (1 to 2 atoms): 68 to 289 s each on 32 vCPUs (AMD EPYC, Intel Xeon).", "a perfect crystal, relaxed in PBEsol in VASP, 3 runs (1 to 2 atoms): 49 to 114 s each on 32 vCPUs (AMD EPYC).", "a perfect crystal, relaxed in RPBE in VASP, 3 runs (1 to 2 atoms): 35 to 168 s each on 32 vCPUs (AMD EPYC, Intel Xeon).", "a perfect crystal, relaxed in r²SCAN+rVV10 in VASP, 3 runs (1 to 2 atoms): 68 to 114 s each on 32 vCPUs (AMD EPYC).", "a reference gas, relaxed in r²SCAN in VASP, with its vibrations, 3 runs (2 atoms): 171 to 225 s each on 16 vCPUs (AMD EPYC).", "a reference gas, relaxed in PBEsol in VASP, with its vibrations, 3 runs (2 atoms): 78 to 195 s each on 16 vCPUs (AMD EPYC).", "a reference gas, relaxed in RPBE in VASP, with its vibrations, 3 runs (2 atoms): 80 to 177 s each on 16 vCPUs (AMD EPYC).", "a reference gas, relaxed in r²SCAN+rVV10 in VASP, with its vibrations, 3 runs (2 atoms): 389 to 766 s each on 16 vCPUs (AMD EPYC).", "single points in r²SCAN and r²SCAN+rVV10 in VASP, with Bader charges by critic2, and r²SCAN's levels on the fine mesh, 9 runs (127 to 129 atoms): 2,883 to 7,519 s each on 32 vCPUs (AMD EPYC, Intel Xeon).", "a PBEsol single point in VASP, on the coarse mesh, 9 runs (127 to 129 atoms): 568 to 1,108 s each on 16 vCPUs (AMD EPYC, Intel Xeon).", "a RPBE single point in VASP, on the coarse mesh, 9 runs (127 to 129 atoms): 922 to 1,549 s each on 16 vCPUs (AMD EPYC, Intel Xeon).", "a search for forms and paths with the learned potential PET-OMat-S 1.0, which only proposes structures (129 atoms): 5,347 s on 8 vCPUs (Intel Xeon).", "a search for forms and paths with the learned potential PET-MAD-S 1.6, which only proposes structures (129 atoms): 10,864 s on 8 vCPUs (AMD EPYC).", "the choice of the next runs, with any further paths from the learned potential PET-OMat-S 1.0, 9 runs: 3 to 73 s each on 4 vCPUs (AMD EPYC, Intel Xeon).", "a r²SCAN single point in VASP, to screen a proposed structure, 53 runs (127 to 129 atoms): 391 to 2,502 s each on 16 vCPUs (AMD EPYC, Intel Xeon).", "a r²SCAN relaxation in VASP, with the guest's force constants, 6 runs (128 to 129 atoms): 1,423 to 3,587 s each on 32 vCPUs (AMD EPYC, Intel Xeon).", "a r²SCAN search for a saddle in VASP, with the guest's force constants and a descent to its ends, 7 runs (129 atoms): 1,631 to 11,629 s each on 32 vCPUs (AMD EPYC, Intel Xeon).", "PBEsol single points in VASP, with and without spin, 4 runs (128 to 129 atoms): 1,803 to 2,500 s each on 16 vCPUs (AMD EPYC).", "a search for single sites' forms with the learned potential PET-MAD-S 1.6, which only proposes structures, 2 runs (127 atoms): 602 to 672 s each on 4 vCPUs (AMD EPYC).", "a search for single sites' forms with the learned potential PET-OMat-S 1.0, which only proposes structures, 2 runs (127 atoms): 500 to 505 s each on 4 vCPUs (AMD EPYC).", "a r²SCAN relaxation in VASP, 2 runs (127 atoms): 729 to 966 s each on 32 vCPUs (AMD EPYC).", "a search for the guest's forms at a vacancy with the learned potential PET-OMat-S 1.0, which only proposes structures, 4 runs (128 atoms): 97 to 208 s each on 8 vCPUs (AMD EPYC, Intel Xeon).", "a search for the guest's forms at a vacancy with the learned potential PET-MAD-S 1.6, which only proposes structures, 2 runs (128 atoms): 178 to 217 s each on 8 vCPUs (Intel Xeon)."]}